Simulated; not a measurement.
{"series": "Adsorption of trimethylsilyl compounds, Me3SiX, on TiN(111), with a full layer of O in the places of the next N, beyond DFT", "what_changes": "the group X", "about": "These values are gathered from the members' own records, and the series may have further members that aren't given here. A pair of members is compared in the methods that have both. The methods disagree on it if two put it in opposite orders, each by more than any stated margin, and it's otherwise too close to tell if one is within that margin. Signs are counted likewise. A percentage is null where the mean size is within the margin. Agreement between methods doesn't show that they're right.", "quantities": [{"quantity": "adsorption energy, in eV", "methods_and_checks": ["Plane-wave PAW DFT, with one adsorbate in a periodic slab's cell. A learned potential proposed the poses, r²SCAN+rVV10 relaxed the best, and the other functionals took its lowest structure, which they relaxed again on metals and left as it was elsewhere, so another form may be lower in them. Each value is for the lowest structure found in which the adsorbate stays whole, counted from the clean slab and the free adsorbate, and is negative for binding. A member that reacted in every start, or in effect in its lowest structure, is missing. Reactions weren't searched for and no barrier was calculated, so a member with no remark on a lower product may be only metastable too. Members can also differ in their cell, as each one's coverage shows, and unlike surfaces in their slab's thickness and in how fully they're ended. The methods beyond DFT are single points on r²SCAN+rVV10's structures. The RPA takes the whole slab and PBEsol's orbitals, and rSE adds renormalised single excitations. A CCSD(T)-corrected value is RPA+rSE's on the slab, or failing that r²SCAN+rVV10's, plus CCSD(T)'s difference from it on a capped cluster."], "members": [{"member": "SiMe3Cl", "note": "1.1 per nm²; no bond to the surface; in r²SCAN+rVV10 its class is unchecked against measurements; in RPA its class is unchecked against measurements", "RPA": -0.33, "r²SCAN+rVV10": -0.4, "rev-vdW-DF2": -0.35, "vdW-DF2": -0.39}, {"member": "SiMe3(OMe)", "note": "1.1 per nm²; O bonded to the surface's Ti at 2.01 Å, with 3 Ti–N bonds of the slab opened; in r²SCAN+rVV10 its class is unchecked against measurements; in RPA its class is unchecked against measurements", "RPA": -0.69, "r²SCAN+rVV10": -0.86, "rev-vdW-DF2": -0.74, "vdW-DF2": -1.35}, {"member": "SiMe3(NMe2)", "note": "1.1 per nm²; N bonded to the surface's Ti at 2.11 Å, with 3 Ti–N bonds of the slab opened; in r²SCAN+rVV10 its class is unchecked against measurements; in RPA its class is unchecked against measurements", "RPA": -1.13, "r²SCAN+rVV10": -1.3, "rev-vdW-DF2": -1.15, "vdW-DF2": -1.68}], "agreement": {"margin": 0.05, "all methods": {"on_each_member's_sign": {"agree": 3, "disagree": 0}, "on_each_pair's_order": {"agree": 3, "disagree": 0}}, "r²SCAN+rVV10 against RPA": {"on_each_member's_sign": {"agree": 3, "disagree": 0}, "on_each_pair's_order": {"agree": 3, "disagree": 0}, "mean_difference": -0.137, "mean_absolute_difference_as_percent_of_the_mean_size": 19.1, "mean_absolute_difference_in_changes_between_members_as_percent_of_their_mean_size": 12.5}, "rev-vdW-DF2 against RPA": {"on_each_member's_sign": {"agree": 3, "disagree": 0}, "on_each_pair's_order": {"agree": 3, "disagree": 0}, "mean_difference": -0.03, "mean_absolute_difference_as_percent_of_the_mean_size": 4.2, "mean_absolute_difference_in_changes_between_members_as_percent_of_their_mean_size": 3.8}, "vdW-DF2 against RPA": {"on_each_member's_sign": {"agree": 3, "disagree": 0}, "on_each_pair's_order": {"agree": 3, "disagree": 0}, "mean_difference": -0.423, "mean_absolute_difference_as_percent_of_the_mean_size": 59.1, "mean_absolute_difference_in_changes_between_members_as_percent_of_their_mean_size": 75.0}}}]}